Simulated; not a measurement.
{"formula": "Sr2SiTe2S2", "space_group": "P2_1/m", "property": "phonon spectrum", "method": {"name": "harmonic phonons by finite displacements in r²SCAN+rVV10", "program": "The DFT code for the forces and phonopy 4.13 for the interpolation, with our own scripts for the force constants and sums", "known_error": "In our tests of r²SCAN on insulators without moments, the highest optical frequency at Γ, without any longitudinal shift, was typically 1.3% from the measured one (91 crystals) and the entropy at 298 K 1.2% (62), with nine in ten within about 6 and 4%, but one soft polar mode was 30% too low."}, "notes": ["The force constants are from frozen waves at 8 distinct wavevectors, on a superlattice that is at least 13 Å across.", "The LO–TO splitting is from Born charges and ε∞ found by perturbation theory with r²SCAN.", "The optical frequencies at Γ are without the shift of the longitudinal modes.", "The sums over the modes are given whether or not the crystal survives to each temperature, and leave out anharmonicity and thermal expansion.", "An instability between the calculated wavevectors could be missed, as could a weak one to a uniform strain.", "The Debye temperature is that of a Debye spectrum with the same mean frequency, and can lie far from the usual one, which rests on the sound waves.", "The dispersion's lines are in the reciprocal axes of the conventional cell, and run from Γ up to the wave that doubles the primitive cell. A point with * is interpolated, which is least sure for the lowest branches, and can make a real mode imaginary. At ζ = 0 the longitudinal modes have their shift for that direction.", "Wavevectors q are in the reciprocal axes of the conventional cell.", "The values leave out spin–orbit coupling.", "The remaining notes are on the crystal's structure and ground state.", "The gap in r²SCAN+rVV10 is typically 20 to 30% too narrow, by our tests."], "structure": {"cell": {"a": 7.127, "b": 6.79, "c": 8.57, "beta": 107.42}, "sites": [["Sr", "2e", 0.2045, 0.25, 0.05], ["Sr", "2e", 0.217, 0.25, 0.5551], ["Si", "2e", 0.7834, 0.25, 0.6945], ["Te", "2e", 0.6057, 0.25, 0.9052], ["Te", "2e", 0.6044, 0.25, 0.3969], ["S", "4f", 0.0197, 0.5058, 0.2555]], "relaxed_in": "r²SCAN+rVV10", "starting_structure": "a guess, made by putting other elements into another crystal's structure, and relaxing or resizing it with learned potentials"}, "values": {"has_imaginary_modes": false, "highest_frequency_cm-1": 521, "optical_frequencies_at_gamma_cm-1": [49, 51, 53, 57, 70, 71, 73, 78, 79, 80, 81, 91, 95, 97, 100, 105, 109, 110, 117, 125, 132, 138, 141, 177, 179, 181, 193, 207, 209, 214, 224, 298, 299, 387, 394, 494, 495, 502, 504], "highest_longitudinal_frequency_at_gamma_cm-1": 518, "frequencies_at_zone_boundary_cm-1": {"q = (1/2, 0, 1/2)": [31, 37, 39, 48, 51, 56, 57, 66, 66, 72, 74, 76, 87, 88, 89, 90, 105, 106, 111, 117, 118, 118, 125, 127, 135, 138, 177, 182, 185, 186, 208, 210, 218, 220, 298, 299, 387, 405, 495, 496, 503, 504], "q = (0, 0, 1/2)": [35, 41, 46, 47, 55, 60, 61, 67, 70, 71, 78, 79, 81, 88, 89, 90, 96, 103, 107, 109, 112, 117, 127, 127, 135, 137, 178, 182, 186, 186, 209, 212, 224, 227, 296, 298, 391, 412, 492, 495, 503, 503], "q = (1/2, 0, 0)": [36, 44, 52, 52, 53, 56, 60, 66, 67, 71, 74, 78, 81, 83, 91, 94, 95, 98, 104, 104, 118, 122, 130, 134, 138, 143, 177, 180, 180, 193, 208, 211, 214, 224, 297, 305, 387, 394, 494, 502, 505, 509], "q = (0, 1/2, 1/2)": [44, 44, 55, 55, 56, 56, 61, 61, 70, 70, 79, 79, 88, 88, 94, 94, 106, 106, 107, 107, 113, 113, 122, 122, 165, 165, 191, 191, 197, 197, 206, 206, 213, 213, 287, 287, 393, 393, 479, 479, 518, 518], "q = (1/2, 1/2, 0)": [45, 45, 51, 51, 58, 58, 65, 65, 70, 70, 76, 76, 84, 84, 89, 89, 101, 101, 107, 107, 122, 122, 132, 132, 167, 167, 191, 191, 193, 193, 205, 205, 213, 213, 289, 289, 390, 390, 484, 484, 517, 517], "q = (0, 1/2, 0)": [48, 48, 49, 49, 56, 56, 60, 60, 69, 69, 77, 77, 85, 85, 94, 94, 104, 104, 109, 109, 110, 110, 125, 125, 168, 168, 190, 190, 193, 193, 208, 208, 213, 213, 288, 288, 390, 390, 482, 482, 520, 520], "q = (1/2, 1/2, 1/2)": [50, 50, 54, 54, 55, 55, 61, 61, 68, 68, 74, 74, 82, 82, 101, 101, 108, 108, 109, 109, 117, 117, 123, 123, 166, 166, 190, 190, 196, 196, 204, 204, 211, 211, 288, 288, 392, 392, 481, 481, 516, 516]}, "dispersion_cm-1": {"(ζ, 0, 0)": {"ζ = 0": [0, 0, 0, 49, 51, 53, 57, 70, 71, 73, 78, 79, 81, 82, 91, 95, 97, 105, 106, 109, 112, 125, 130, 132, 141, 150, 177, 179, 181, 193, 207, 209, 218, 224, 298, 306, 387, 394, 494, 502, 504, 509], "ζ = 1/4*": [23, 33, 40, 48, 53, 53, 54, 65, 70, 74, 77, 78, 81, 81, 91, 96, 98, 99, 103, 109, 115, 123, 130, 133, 140, 146, 177, 179, 181, 193, 208, 210, 216, 224, 297, 306, 387, 394, 494, 502, 505, 509], "ζ = 1/2": [36, 44, 52, 52, 53, 56, 60, 66, 67, 71, 74, 78, 81, 83, 91, 94, 95, 98, 104, 104, 118, 122, 130, 134, 138, 143, 177, 180, 180, 193, 208, 211, 214, 224, 297, 305, 387, 394, 494, 502, 505, 509]}, "(0, ζ, 0)": {"ζ = 0": [0, 0, 0, 51, 52, 53, 70, 71, 71, 73, 78, 79, 80, 82, 91, 95, 97, 100, 105, 109, 110, 117, 125, 132, 138, 155, 177, 179, 193, 194, 207, 209, 214, 224, 298, 299, 387, 393, 494, 495, 504, 518], "ζ = 1/4*": [25, 28, 41, 48, 54, 60, 67, 68, 68, 73, 77, 78, 81, 85, 92, 95, 98, 102, 106, 109, 110, 115, 124, 130, 152, 162, 182, 183, 195, 195, 206, 208, 212, 221, 293, 294, 388, 392, 487, 488, 512, 520], "ζ = 1/2": [48, 48, 49, 49, 56, 56, 60, 60, 69, 69, 77, 77, 85, 85, 94, 94, 104, 104, 109, 109, 110, 110, 125, 125, 168, 168, 190, 190, 193, 193, 208, 208, 213, 213, 288, 288, 390, 390, 482, 482, 520, 520]}, "(0, 0, ζ)": {"ζ = 0": [0, 0, 0, 49, 51, 53, 57, 70, 72, 73, 78, 79, 81, 81, 91, 95, 97, 101, 105, 109, 115, 123, 125, 132, 141, 144, 177, 179, 181, 193, 207, 213, 223, 224, 298, 299, 387, 416, 494, 497, 502, 504], "ζ = 1/4*": [22, 24, 39, 49, 54, 54, 58, 68, 69, 76, 77, 79, 80, 81, 92, 94, 96, 102, 105, 108, 114, 120, 125, 133, 137, 139, 178, 180, 182, 191, 208, 213, 223, 226, 297, 299, 389, 414, 493, 496, 502, 504], "ζ = 1/2": [35, 41, 46, 47, 55, 60, 61, 67, 70, 71, 78, 79, 81, 88, 89, 90, 96, 103, 107, 109, 112, 117, 127, 127, 135, 137, 178, 182, 186, 186, 209, 212, 224, 227, 296, 298, 391, 412, 492, 495, 503, 503]}}, "density_of_states": {"bin_width_cm-1": 40, "percent_of_modes": [3, 27, 22, 9, 11, 10, 0, 5, 0, 4, 1, 0, 9, 0]}, "mean_frequency_cm-1": 173, "mean_frequency_by_element_cm-1": {"Sr": 98, "Si": 361, "Te": 88, "S": 237}, "debye_temperature_of_the_mean_frequency_K": 331, "widest_gap_cm-1": 79, "branch_groups": [{"branches": 26, "range_cm-1": [0, 169], "kinetic_energy_percent": {"Sr": 44, "Te": 42}}, {"branches": 8, "range_cm-1": [177, 227], "kinetic_energy_percent": {"S": 80, "Te": 11}}, {"branches": 2, "range_cm-1": [287, 306], "kinetic_energy_percent": {"S": 70, "Si": 23}}, {"branches": 2, "range_cm-1": [385, 419], "kinetic_energy_percent": {"Si": 89}}, {"branches": 4, "range_cm-1": [479, 521], "kinetic_energy_percent": {"Si": 57, "S": 43}}], "zero_point_energy_meV_per_atom": 32.1, "vibrational_free_energy_meV_per_atom": {"50 K": 31, "100 K": 25, "200 K": 2, "298 K": -32, "600 K": -178, "1000 K": -430}, "vibrational_entropy_J_per_K_mol_atoms": {"50 K": 6.2, "100 K": 15.4, "200 K": 28.6, "298 K": 37.4, "600 K": 54.1, "1000 K": 66.6}, "isochoric_heat_capacity_J_per_K_mol_atoms": {"50 K": 10.0, "100 K": 16.4, "200 K": 21.2, "298 K": 23.0, "600 K": 24.4, "1000 K": 24.7}, "isochoric_specific_heat_at_298_K_J_per_g_K": 0.308, "mean_on_site_force_constant_N_per_m": {"Sr": 57, "Si": 252, "Te": 85, "S": 134}, "rms_displacement_along_one_axis_at_298_K_Å": {"Sr": 0.118, "Si": 0.099, "Te": 0.123, "S": 0.108}, "rms_displacement_along_one_axis_at_0_K_Å": {"Sr": 0.048, "Si": 0.05, "Te": 0.044, "S": 0.054}, "rms_displacement_by_axis_at_298_K_Å": {"Sr": {"a": 0.124, "b": 0.125, "c": 0.103}, "Si": {"a": 0.099, "b": 0.098, "c": 0.1}, "Te": {"a": 0.115, "b": 0.146, "c": 0.103}, "S": {"a": 0.112, "b": 0.097, "c": 0.115}}}, "ground_state": {"method": "r²SCAN+rVV10", "program": "dft", "energy_above_hull_meV_per_atom": 0, "magnetic_order": "none"}, "notes_on_the_results": {"notes": ["The zone's boundary is listed only where a wave doubles the cell. The softest mode there has 55% of its kinetic energy on Te and 30% on Sr."]}, "run_times": {"this_property": ["r²SCAN+rVV10 single point, 110 runs: from 9 s (14 atoms, 96 k-points) to 48 s (28 atoms, 48 k-points) on 16 vCPUs (AMD EPYC), summing to 57 min.", "r²SCAN DFPT permittivity and Born charges with their ground state (14 atoms, 40 k-points, further k-points of its own for the field's response): 73 s on 16 vCPUs (AMD EPYC).", "phonopy, phonon spectrum and thermal properties from given force constants (14 atoms): 3 s on 4 vCPUs (AMD EPYC).", "phonopy, phonon density of states from given force constants (14 atoms): 2 s on 4 vCPUs (AMD EPYC).", "phonopy, phonon dispersion from given force constants (14 atoms): 2 s on 4 vCPUs (AMD EPYC).", "Together these used 16 vCPU-hours."]}}